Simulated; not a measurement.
{"formula": "RaZnH4", "space_group": "Pnma", "property": "Bader charges", "method": {"name": "r²SCAN, with Bader's analysis of the density", "program": "our DFT code", "known_error": "In our tests on over 100 crystals, our DFT code's and VASP's mean charges of an element differed by 0.01 e in the median, and by about 0.3 e at most, in perchlorates, where our DFT code's match a calculation with all the electrons."}, "notes": ["A Bader charge is not an oxidation state: in a salt it's usually smaller, and in an alloy it also counts how the atoms share the space.", "Our own script averages the atoms' charges, and gives any maximum of the density on a bond between two like atoms of a non-metal or metalloid to those atoms.", "The values leave out spin–orbit coupling.", "The remaining notes are on the crystal's structure and ground state.", "Nearly all the compounds of Ra from which the hull is built are copies of like elements' compounds, so a missing competing phase is likelier than usual.", "The gap in r²SCAN is typically 20 to 30% too narrow, by our tests."], "structure": {"cell": {"a": 9.272, "b": 5.327, "c": 7.339}, "sites": [["Ra", "4c", 0.1872, 0.25, 0.1553], ["Zn", "4c", 0.0528, 0.25, 0.695], ["H", "4c", 0.1767, 0.25, 0.5375], ["H", "4c", 0.3828, 0.25, 0.8588], ["H", "8d", 0.0831, 0.0042, 0.8269]], "relaxed_in": "r²SCAN", "starting_structure": "a guess, made by putting other elements into another crystal's structure, with its cell estimated from like compounds, by learned potentials and a fit to DFT's volumes"}, "values": {"mean_charges_e": {"Ra": 1.55, "Zn": 0.63, "H": -0.55}, "mean_basin_volumes_Å3": {"Ra": 30.7, "Zn": 16.4, "H": 10.9}}, "ground_state": {"method": "r²SCAN", "program": "our DFT code", "energy_above_hull_meV_per_atom": 0, "magnetic_order": "none"}, "run_times": {"this_property": ["Our DFT code, r²SCAN single point with Bader charges (24 atoms, 120 k-points): 11 s on 16 vCPUs (Intel Xeon)."]}}